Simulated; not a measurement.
{"series": "Cu clusters on bare CoSi₂(111), ending in a Si–Co–Si trilayer", "what_changes": "the number of atoms", "about": "These values are gathered from the members' own records, and the series may have further members that aren't given here. A pair of members is compared in the methods that have both. The methods disagree on it if two put it in opposite orders, each by more than any stated margin, and it's otherwise too close to tell if one is within that margin. Signs are counted likewise. A percentage is null where the mean size is within the margin. Agreement between methods doesn't show that they're right.", "quantities": [{"quantity": "energy per atom over the bulk metal, in eV", "methods_and_checks": ["Slab DFT in our DFT code, on the lowest flat and heaped clusters that a search with learned potentials and DFT found. Each semilocal method relaxed those, and any hybrid's or VASP's values are single points. A positive binding is a gain. One that breaks or much stretches a bond of the slab counts as reacted, and is used only where no other was found, or where most clusters react. A cluster is heaped if an atom sits on top of others, or stands over 1.2 Å above one and clearly further from the slab, so an upright one counts. Any other is called flat, and can be tilted, puckered or even three-dimensional. Either may be a saddle. This method missed our own marks against measurements. In r²SCAN+rVV10, dimers' binding on metals had a median error of 47% (0.09 eV; always guessing the measured median gives 34%), too strong in 6 of 14, with the right sign in 10 of 11 changes over 0.1 eV. Lone atoms' binding, nearly all on metals, had a median error of 26% (0.53 eV; always guessing the measured median gives 15%), too strong in 21 of 26, with the right sign in 48 of 62 changes over 0.1 eV. Whether the flat cluster of six is the lower gave the observed wetting in 50 of 59 pairs, and wrongly said 'wets' in 9 and 'does not wet' in 0, while guessing that metals alone are wetted gets 50. No nitride, silica or passivated face was among these. The search can miss a form's lowest cluster, and the slab, its mesh or a sheet's cell can be too small. A search of twice the effort from another seed, on 25 random pairs whose surface mostly stays intact, ended over 0.1 eV lower for 8 of 129 structures and as much higher for 1 (by at most 1.2 eV, or 11% of that one's binding against free atoms). It found 6 forms that the first hadn't, and missed 3. With a denser mesh (and a metal one layer thicker) or a wider sheet, the binding per atom of 12 clusters of four against free atoms moved by at most 0.09 eV (2%). Heaped less flat moved by at most 0.11 eV (10% of its mean size), but for one case whose new search missed the lowest heap, by 2.0 eV."], "members": [{"member": "3 atoms", "r²SCAN+rVV10": -0.15, "RPBE": -0.16}, {"member": "4 atoms", "note": "Its flat form's atoms differ in height by 0.9 Å, so that form isn't a level layer.", "r²SCAN+rVV10": -0.17, "RPBE": -0.14}, {"member": "5 atoms", "note": "Its own record lists doubts.", "r²SCAN+rVV10": -0.04, "RPBE": -0.05}, {"member": "6 atoms", "note": "Its own record lists doubts.", "r²SCAN+rVV10": -0.06, "RPBE": -0.09}], "agreement": {"margin": 0.04, "RPBE against r²SCAN+rVV10": {"on_each_member's_sign": {"agree": 3, "disagree": 0, "too_close_to_tell": 1}, "on_each_pair's_order": {"agree": 4, "disagree": 0, "too_close_to_tell": 2}, "mean_difference": -0.005, "mean_absolute_difference_as_percent_of_the_mean_size": 19.0, "mean_absolute_difference_in_changes_between_members_as_percent_of_their_mean_size": 37.5}}}, {"quantity": "heaped less flat, for the whole cluster (positive if flat is lower), in eV", "methods_and_checks": ["Slab DFT in our DFT code, on the lowest flat and heaped clusters that a search with learned potentials and DFT found. Each semilocal method relaxed those, and any hybrid's or VASP's values are single points. A positive binding is a gain. One that breaks or much stretches a bond of the slab counts as reacted, and is used only where no other was found, or where most clusters react. A cluster is heaped if an atom sits on top of others, or stands over 1.2 Å above one and clearly further from the slab, so an upright one counts. Any other is called flat, and can be tilted, puckered or even three-dimensional. Either may be a saddle. This method missed our own marks against measurements. In r²SCAN+rVV10, dimers' binding on metals had a median error of 47% (0.09 eV; always guessing the measured median gives 34%), too strong in 6 of 14, with the right sign in 10 of 11 changes over 0.1 eV. Lone atoms' binding, nearly all on metals, had a median error of 26% (0.53 eV; always guessing the measured median gives 15%), too strong in 21 of 26, with the right sign in 48 of 62 changes over 0.1 eV. Whether the flat cluster of six is the lower gave the observed wetting in 50 of 59 pairs, and wrongly said 'wets' in 9 and 'does not wet' in 0, while guessing that metals alone are wetted gets 50. No nitride, silica or passivated face was among these. The search can miss a form's lowest cluster, and the slab, its mesh or a sheet's cell can be too small. A search of twice the effort from another seed, on 25 random pairs whose surface mostly stays intact, ended over 0.1 eV lower for 8 of 129 structures and as much higher for 1 (by at most 1.2 eV, or 11% of that one's binding against free atoms). It found 6 forms that the first hadn't, and missed 3. With a denser mesh (and a metal one layer thicker) or a wider sheet, the binding per atom of 12 clusters of four against free atoms moved by at most 0.09 eV (2%). Heaped less flat moved by at most 0.11 eV (10% of its mean size), but for one case whose new search missed the lowest heap, by 2.0 eV."], "members": [{"member": "4 atoms", "note": "Its flat form's atoms differ in height by 0.9 Å, so that form isn't a level layer.", "r²SCAN+rVV10": 2.36, "RPBE": 1.4}, {"member": "5 atoms", "note": "Its own record lists doubts.", "r²SCAN+rVV10": 1.48, "RPBE": 0.73}, {"member": "6 atoms", "note": "Its own record lists doubts.", "r²SCAN+rVV10": 1.19, "RPBE": 0.63}], "agreement": {"margin": 0.05, "RPBE against r²SCAN+rVV10": {"on_each_member's_sign": {"agree": 3, "disagree": 0}, "on_each_pair's_order": {"agree": 3, "disagree": 0}, "mean_difference": -0.757, "mean_absolute_difference_as_percent_of_the_mean_size": 45.1, "mean_absolute_difference_in_changes_between_members_as_percent_of_their_mean_size": 34.2}}}, {"quantity": "binding of the last atom, against a lone adatom, in eV", "methods_and_checks": ["Slab DFT in our DFT code, on the lowest flat and heaped clusters that a search with learned potentials and DFT found. Each semilocal method relaxed those, and any hybrid's or VASP's values are single points. A positive binding is a gain. One that breaks or much stretches a bond of the slab counts as reacted, and is used only where no other was found, or where most clusters react. A cluster is heaped if an atom sits on top of others, or stands over 1.2 Å above one and clearly further from the slab, so an upright one counts. Any other is called flat, and can be tilted, puckered or even three-dimensional. Either may be a saddle. This method missed our own marks against measurements. In r²SCAN+rVV10, dimers' binding on metals had a median error of 47% (0.09 eV; always guessing the measured median gives 34%), too strong in 6 of 14, with the right sign in 10 of 11 changes over 0.1 eV. Lone atoms' binding, nearly all on metals, had a median error of 26% (0.53 eV; always guessing the measured median gives 15%), too strong in 21 of 26, with the right sign in 48 of 62 changes over 0.1 eV. Whether the flat cluster of six is the lower gave the observed wetting in 50 of 59 pairs, and wrongly said 'wets' in 9 and 'does not wet' in 0, while guessing that metals alone are wetted gets 50. No nitride, silica or passivated face was among these. The search can miss a form's lowest cluster, and the slab, its mesh or a sheet's cell can be too small. A search of twice the effort from another seed, on 25 random pairs whose surface mostly stays intact, ended over 0.1 eV lower for 8 of 129 structures and as much higher for 1 (by at most 1.2 eV, or 11% of that one's binding against free atoms). It found 6 forms that the first hadn't, and missed 3. With a denser mesh (and a metal one layer thicker) or a wider sheet, the binding per atom of 12 clusters of four against free atoms moved by at most 0.09 eV (2%). Heaped less flat moved by at most 0.11 eV (10% of its mean size), but for one case whose new search missed the lowest heap, by 2.0 eV."], "members": [{"member": "4 atoms", "note": "Its flat form's atoms differ in height by 0.9 Å, so that form isn't a level layer.", "r²SCAN+rVV10": -0.43, "RPBE": -0.55}, {"member": "5 atoms", "note": "Its own record lists doubts.", "r²SCAN+rVV10": -1.12, "RPBE": -0.9}, {"member": "6 atoms", "note": "Its own record lists doubts.", "r²SCAN+rVV10": -0.45, "RPBE": -0.35}], "agreement": {"margin": 0.05, "RPBE against r²SCAN+rVV10": {"on_each_member's_sign": {"agree": 3, "disagree": 0}, "on_each_pair's_order": {"agree": 2, "disagree": 0, "too_close_to_tell": 1}, "mean_difference": 0.0667, "mean_absolute_difference_as_percent_of_the_mean_size": 22.0, "mean_absolute_difference_in_changes_between_members_as_percent_of_their_mean_size": 49.3}}}]}